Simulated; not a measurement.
{"title": "Electromigration barriers: the Al vacancy in OsAl", "crystal": {"formula": "OsAl", "structure": "CsCl type", "space group": "Pm-3m (221)", "r²SCAN conventional cell's edges in Å, and its angles": [2.998, 2.998, 2.998, 90.0, 90.0, 90.0]}, "method": "Plane-wave PAW DFT in our DFT code, in a periodic cell of 108 sites, at the perfect crystal's lattice at 0 K, with no spin–orbit coupling or zero-point energy. The learned potential PET-MAD proposed the starting structures, and gives none of the values. Structures and vibrations are r²SCAN's, without spin, with 0.25 eV of Gaussian smearing and k-points about 0.25 Å⁻¹ apart. Energies are single points on an interpolated mesh that is three times as fine, extrapolated from 0.15 eV of smearing to none, each with a search for lower electronic and magnetic states at 0.35 Å⁻¹. PBEsol and RPBE take those structures, scaled to their own volumes of the crystal. The smooth cutoff's middle is 540 eV in r²SCAN and 360 eV in the others. Each energy is corrected to zero pressure, by r²SCAN's stress and bulk modulus.", "lab_check": "This method missed its lab check. The main method differed from the measured values of 12 energies of vacancies' formation and migration by 12% on average; 5 elements' activation energies of self-diffusion by 3% on average; 5 elements' diffusion coefficients at high temperatures by a factor of 6.9 on average (all too low); 7 tracers' activation energies in compounds by 27% on average (5 too high); and 4 tracers' diffusion coefficients in compounds by a factor of 110 on average (all too low). Those are in Al, Co, Cu, Mo, MoSi2, Ni2Si, Ni3Al, NiAl, TiAl and W, and we found no firm value for Ru, Rh or Ir. Only the compounds' tracers were outside our limits. Compounds were taken as exactly stoichiometric, though a slight excess of one element can move their energies by more than these misses.", "our_tests": "In r²SCAN, in five or six crystals of high symmetry, cells of over twice the size moved 24 single defects' formation energies by 2% on average (0.13 eV at most), and 10 vacancies' barriers by 2% (0.08 eV). One of those cells' 9 searches for an interstitial missed its lowest form, by 0.2 eV. Denser k-points moved such energies by under 1% on average, and prefactors by up to threefold. A second search, on another potential, repeated 20 of 20 defects' barriers, and VASP's single points differed on 13 by under 1% on average (0.04 eV at most). A search can still miss a lower form or route. ", "about": "As this defect travels it carries 1 Al atom the other way. A migration barrier is the highest saddle of the lowest route found on which the defect advances without end, over the lowest form that has the same atoms, which needn't lie on that route. How much it carries depends on its number too, so the activation energy adds its formation energy, with atoms taken from or given to the bulk. That is an effective energy at 300 °C, with the chemical potentials that the bulk's single defects set at the exact composition. Rates are from classical harmonic transition-state theory, with the forms in equilibrium with each other, and are poor for barriers under about 0.15 eV. All methods use r²SCAN's vibrations of all the free atoms, in which any mode under 1.0 THz counts as that, but for a saddle's unstable one. Diffusion is that of a walk on the listed hops. A hop with no prefactor of its own takes that of r²SCAN's limiting one, and a form with no vibrations of its own takes the entropy of r²SCAN's lowest. The walk's count of parallel paths can be threefold off. The temperatures stand for a working chip, an accelerated test and the hottest step in making its wiring, at zero pressure. The current's force isn't calculated here. Lengths are in Å, volumes in Å³, charges in e and moments in μB. Bader charges are rough, and are left out where the program found their basins unstable. In r²SCAN the Al vacancy rests at 0 K as Os vacancy and Os on Al's site, which is 1.34 eV lower, and its barrier counts from there.", "search": {"about": "The potential tried hops of near atoms of either element into an empty site, and of two in a chain where one alone fell back. The defect had to stay within about 5 Å across, with at most three further misplaced atoms or empty sites. It sought no saddle over 7 eV. r²SCAN screened the likely hops by single points, and refined the lowest routes by climbing-image elastic bands.", "on the potential": {"forms": 7, "elastic bands": 22}, "in r²SCAN": {"single points": 11, "relaxations": 3, "elastic bands": 2}}, "effective formation energy of its lowest form, eV": {"r²SCAN": 2.17, "PBEsol": 2.16, "RPBE": 1.94, "spread": "0.23 eV, or 11% of their mean size"}, "binding energy of form 1 against its parts far apart (Os vacancy and Os on Al's site), in eV, positive if bound": {"r²SCAN": 0.33, "PBEsol": 0.46, "RPBE": 0.42}, "supercell": [[8.993, 8.993, 0.0], [8.993, 0.0, 8.993], [8.993, -8.993, 0.0]], "perfect crystal, in r²SCAN": {"Al": {"mean Bader charge": 2.29, "mean Bader volume": 4.0}, "Os": {"mean Bader charge": -2.29, "mean Bader volume": 22.9}}, "forms, with energies over each method's lowest": [{"form": 1, "energy, eV": {"r²SCAN": 0.0, "PBEsol": 0.0, "RPBE": 0.0}, "in r²SCAN": {"parts": [{"part": "Os vacancy", "neighbours": {"Os": "1 at 2.31, 3 at 3.00, 3 at 3.03", "Al": "1 at 2.55, 6 at 2.57"}, "neighbours in the perfect cell": {"Al": "8 at 2.60", "Os": "6 at 3.00"}, "neighbours' mean Bader charges": {"Os": -2.01, "Al": 2.22}}, {"part": "Os on Al's site", "neighbours": {"Os": "3 at 2.50, 3 at 2.72, 1 at 2.74", "Al": "3 at 2.84"}, "Bader charge": -0.22, "Bader volume": 17.3}], "the parts' distances from each other, from an antisite's lattice site": [2.6], "structure": {"elements, in order": "Al53Os54", "positions": [[3.0045, -3.0112, -0.0076], [2.9912, 0.0203, 0.0202], [2.9926, 0.0236, 2.9928], [2.9927, 2.9928, 0.0234], [5.9817, -5.9884, -0.0076], [5.9988, -2.9941, 0.0149], [5.999, -2.994, 2.9793], [5.999, -0.0136, -0.0136], [5.9999, -0.0151, 3.0065], [5.9988, 0.0002, 5.9989], [5.9999, 3.0065, -0.0153], [5.9996, 3.0056, 3.0058], [5.9989, 5.999, 0.0004], [9.0133, -6.0018, 0.0201], [9.0166, -6.0003, 2.9928], [8.9793, -2.9939, -0.0136], [8.9777, -2.9932, 3.0065], [8.993, -2.994, 5.9989], [8.9924, -0.0006, -0.0006], [8.9937, 0.0008, 2.9923], [8.9916, -0.0014, 5.9665], [8.9938, 2.9922, 0.0007], [8.9966, 2.9945, 2.9947], [8.9853, 3.0046, 5.9819], [8.9916, 5.9665, -0.0011], [8.9854, 5.9818, 3.0045], [11.9638, -6.0221, 2.9711], [11.9986, -5.9872, 5.9997], [11.9995, -2.9931, -0.0152], [11.9986, -2.9935, 3.0057], [11.9898, -3.0145, 5.9785], [11.9851, 0.0008, 0.0008], [11.9875, 0.0036, 2.9947], [11.9976, -0.0078, 5.9818], [11.9874, 2.9945, 0.0035], [11.9922, 2.9994, 2.9995], [12.0101, 3.0172, 5.9721], [12.01, 5.9722, 3.0171], [11.9725, 5.999, 5.999], [14.9714, -5.9962, 5.9785], [14.9713, -3.0147, 2.9967], [14.9872, -2.9988, 5.9942], [14.9593, -0.0013, -0.0011], [14.9746, -0.0075, 3.0046], [14.9919, 0.0147, 5.9989], [14.9651, 3.0171, 3.0171], [14.992, 2.9794, 5.999], [15.0124, 6.0195, 6.0194], [18.0005, -2.994, 5.9989], [18.0064, 0.0203, 2.9913], [17.9722, -0.0139, 5.9991], [17.9706, 3.0066, 6.0], [20.9925, -0.0155, 6.0], [9.1558, -8.8299, 0.1628], [4.4598, -1.4829, 1.4999], [4.5307, 1.4999, 1.4998], [13.4731, -7.495, 4.4803], [13.4731, -4.513, 1.4981], [7.51, -4.5332, 1.4999], [7.4946, -1.4983, 1.5], [7.4906, -1.5023, 4.5065], [7.4937, 1.4996, 1.4996], [7.4911, 1.502, 4.4982], [16.4792, -7.4879, 7.4863], [7.4911, 4.498, 1.502], [16.4858, -4.492, 4.501], [16.4793, -1.5066, 1.5054], [10.4928, -4.4624, 1.4998], [10.4909, -4.5127, 4.4803], [10.4925, -1.4993, 1.4996], [10.4949, -1.5019, 4.4981], [10.498, -1.5068, 7.4862], [10.492, 1.499, 1.4991], [10.4925, 1.4996, 4.4966], [10.4758, 1.4828, 7.4942], [10.4925, 4.4964, 1.4996], [10.49, 4.4991, 4.4991], [19.4859, -4.533, 7.5099], [10.4757, 7.4944, 1.4827], [19.4858, -1.4831, 4.46], [13.4827, -4.5032, 4.4898], [13.4939, -4.492, 7.4929], [13.4909, -1.5018, 1.502], [13.4939, -1.5002, 4.5009], [13.4735, -1.5033, 7.4898], [13.4892, 1.4996, 1.4996], [13.492, 1.4972, 4.4991], [13.4528, 1.4999, 7.5099], [13.4919, 4.4989, 1.4972], [13.5049, 4.5119, 4.5119], [13.4936, 4.5007, 7.4918], [13.4936, 7.4917, 4.5006], [22.4926, -1.5024, 7.4908], [16.4826, -4.5124, 7.4898], [16.4825, -1.5033, 4.4804], [16.4767, -1.5091, 7.484], [16.4873, 1.4827, 1.4826], [16.503, 1.4999, 4.4599], [16.4876, 1.4999, 7.4946], [16.4847, 4.5006, 4.5006], [16.4835, 4.5066, 7.4907], [16.5693, 7.5766, 7.5767], [19.4859, -1.4984, 7.4947], [19.4857, 1.4997, 4.531], [19.4855, 1.4995, 7.4935], [19.4878, 4.4982, 7.4912], [22.484, 1.5019, 7.4912]]}}}, {"form": 2, "energy, eV": {"r²SCAN": 1.34, "PBEsol": 1.3, "RPBE": 1.23}, "in r²SCAN": {"parts": ["Al vacancy"]}}, {"form": 3, "energy, eV": {"r²SCAN": 1.64, "PBEsol": 1.6, "RPBE": 1.54}, "in r²SCAN": {"parts": ["Os vacancy", "Al on Os's site", "Os on Al's site", "Os on Al's site"], "the parts' distances from each other, from an antisite's lattice site": [3.0, 2.6, 2.6, 2.6, 2.6, 4.24]}}], "hops, with energies likewise": [{"hop": 1, "from form": 1, "to form": 2, "moves": ["Os goes 2.21 Å along about ⟨111⟩, from Al's site to Os's site"], "saddle, eV": {"r²SCAN": 2.13, "PBEsol": 2.08, "RPBE": 1.93}}, {"hop": 2, "from form": 1, "to form": 3, "moves": ["Al goes 2.66 Å along about ⟨1-11⟩, from Al's site to Os's site", "Os goes 2.34 Å along about ⟨111⟩, from Os's site to Al's site"], "saddle, eV": {"r²SCAN": 3.15, "PBEsol": 3.12, "RPBE": 2.93}, "r²SCAN Vineyard prefactor from form 1, THz": 45.0}], "directions": {"in any direction": {"the hops in one period of r²SCAN's route, each in some orientation and sense": [2, 2, 1, 1], "limiting hop": {"r²SCAN": 2, "PBEsol": 2, "RPBE": 2}, "migration barrier, eV": {"r²SCAN": 3.15, "PBEsol": 3.12, "RPBE": 2.93, "spread": "0.22 eV, or 7% of their mean size"}, "each method's limiting saddle over the plain Al vacancy, eV": {"r²SCAN": 1.81, "PBEsol": 1.82, "RPBE": 1.7}, "activation energy, with its formation, eV": {"r²SCAN": 5.32, "PBEsol": 5.28, "RPBE": 4.87, "spread": "0.45 eV, or 9% of their mean size"}, "r²SCAN migration volume": 0.3, "rates": {"r²SCAN unstable mode, i THz": 2.3, "r²SCAN Vineyard prefactor from form 1, in the fixed cell, THz": 45.0, "prefactor with thermal expansion, as used, THz": 51.0, "log10 of the passages over one such saddle each way, per second, over the number of defects in the lowest form": {"100 °C": {"r²SCAN": -28.9, "PBEsol": -28.4, "RPBE": -25.8, "spread": 3.1}, "300 °C": {"r²SCAN": -14.0, "PBEsol": -13.7, "RPBE": -12.0, "spread": 2.0}, "400 °C": {"r²SCAN": -9.9, "PBEsol": -9.6, "RPBE": -8.2, "spread": 1.7}}}, "log10 of the defect's own diffusion coefficient at 300 °C, in cm²/s": {"r²SCAN": -29.4, "PBEsol": -29.1, "RPBE": -27.4}, "limiting saddle, in r²SCAN": {"moving atoms": [{"element": "Al", "off the straight line": 0.02, "neighbours": {"Os": "1 at 2.59, 1 at 2.62, 2 at 2.75, 1 at 2.89, 2 at 3.08", "Al": "1 at 2.61, 2 at 2.68, 2 at 2.73, 1 at 2.76"}, "Bader charge": 1.72, "Bader volume": 6.8}, {"element": "Os", "off the straight line": 0.01, "neighbours": {"Os": "2 at 2.54, 1 at 2.66", "Al": "4 at 2.59, 2 at 3.03"}, "Bader charge": -1.3, "Bader volume": 22.0}], "structure": {"elements, in order": "Al53Os54", "positions": [[3.0061, -3.0171, 0.0075], [3.0761, 0.0243, -0.1313], [1.6106, 1.54, 1.6105], [3.0703, 3.0501, -0.0574], [6.0086, -6.0112, -0.0051], [6.0101, -2.9967, -0.0013], [5.9982, -2.9863, 3.0136], [5.9885, 0.0144, 0.0186], [6.0253, -0.0081, 2.9655], [6.0244, 0.001, 6.0245], [5.9788, 2.9717, 0.0439], [5.9905, 2.9844, 2.9906], [6.002, 5.999, -0.0023], [8.968, -5.9439, -0.025], [8.9357, -5.943, 3.0704], [9.0052, -3.0146, 0.0122], [9.0019, -3.0034, 2.9973], [8.9907, -2.9939, 6.0021], [9.0133, -0.0011, 0.0204], [9.0092, -0.0043, 2.9878], [9.0017, 0.0094, 5.97], [8.9969, 3.0103, 0.004], [8.997, 3.0043, 3.0074], [8.9879, 2.9818, 6.0086], [9.0258, 5.9875, 0.0327], [9.0003, 5.9758, 3.0062], [12.0789, -5.8866, 3.086], [11.9836, -6.0086, 5.9905], [11.9903, -3.0034, 0.0089], [12.0012, -3.0035, 3.0082], [12.0174, -3.0233, 5.9753], [11.9807, -0.0043, 0.0164], [11.9907, -0.0019, 2.9977], [12.0103, 0.0181, 5.982], [12.0003, 3.0042, 0.0041], [12.0086, 3.0025, 3.0156], [11.9951, 3.0036, 5.9974], [12.0553, 5.8781, 3.0621], [12.0065, 6.0066, 5.9982], [14.9987, -6.0653, 6.0058], [14.9682, -3.0234, 3.0245], [15.0071, -2.9781, 6.0142], [14.9629, 0.0094, 0.0086], [14.9749, 0.018, 3.0174], [14.9987, -0.0077, 6.0057], [14.9903, 3.0036, 3.0021], [15.0133, 2.99, 6.0203], [14.9756, 6.0613, 5.9826], [17.9847, -2.9966, 6.01], [17.8547, 0.0243, 3.0762], [18.0046, 0.0144, 5.9885], [18.0299, 2.9716, 5.9787], [20.9515, -0.0081, 6.0255], [9.2089, -9.1794, 0.2163], [4.4521, -1.5055, 1.5181], [4.3624, 1.443, 1.5782], [13.4621, -7.5809, 4.4693], [13.5001, -4.4998, 1.5], [7.4889, -4.5087, 1.5082], [7.4928, -1.5096, 1.4959], [7.4996, -1.4932, 4.5041], [7.5068, 1.5074, 1.5051], [7.495, 1.4965, 4.4946], [16.5568, -7.562, 7.5638], [7.5033, 4.5238, 1.5052], [16.4822, -4.5145, 4.5194], [16.47, -1.497, 1.5169], [10.502, -4.5702, 1.5091], [10.493, -4.4998, 4.5072], [10.5032, -1.5114, 1.5103], [10.4987, -1.5009, 4.5113], [10.5098, -1.4969, 7.4772], [10.5007, 1.5172, 1.5078], [10.4991, 1.5063, 4.5016], [10.4751, 1.4963, 7.5275], [10.5103, 4.4969, 1.5174], [10.4843, 4.5113, 4.5162], [19.4942, -4.5086, 7.4889], [11.0064, 8.0111, 2.0134], [19.5042, -1.5054, 4.452], [13.5397, -4.5001, 4.5468], [13.5122, -4.5145, 7.4892], [13.5043, -1.501, 1.5057], [13.4988, -1.4971, 4.5059], [13.4875, -1.5205, 7.4963], [13.4946, 1.5063, 1.5061], [13.4975, 1.5065, 4.5046], [13.5089, 1.5159, 7.483], [13.5092, 4.5113, 1.4913], [13.5287, 4.4874, 4.5358], [13.5276, 4.519, 7.4792], [13.4562, 7.5908, 4.4633], [22.49, -1.4932, 7.4997], [16.4765, -4.5004, 7.4835], [16.4893, -1.5205, 4.4946], [16.4989, -1.4907, 7.5059], [16.5204, 1.4962, 1.4822], [16.4759, 1.5159, 4.5159], [16.5003, 1.5014, 7.5074], [16.4722, 4.519, 4.5346], [16.491, 4.5095, 7.4979], [16.5335, 7.5324, 7.5405], [19.4819, -1.5096, 7.4929], [19.5644, 1.4429, 4.3625], [19.491, 1.5074, 7.5069], [19.4912, 4.5237, 7.5034], [22.4806, 1.4965, 7.4951]]}}}}, "for reference, copper's vacancy, calculated alike": {"migration barrier, eV": {"r²SCAN": 0.81, "PBEsol": 0.82, "RPBE": 0.69}, "activation energy, with its formation, eV": {"r²SCAN": 1.96, "PBEsol": 2.07, "RPBE": 1.68}}, "doubts": ["Some of these results are doubtful; see the notes after them."], "notes_on_the_results": {"doubts": ["Among the single defects, which set the chemical potentials: The search found other magnetic states, lower by up to 0.22 eV in r²SCAN and 0.08 eV in RPBE. Their energies are used, but their structures weren't relaxed again. r²SCAN tends to overstate metals' magnetism."]}, "run_times": ["r²SCAN relaxation of the crystal, and its stresses in each functional, in our DFT code (2 atoms): 35 s on 16 vCPUs (AMD EPYC).", "r²SCAN relaxation in our DFT code, 4 runs (107 to 108 atoms): 8 to 11 s each on one H200.", "r²SCAN single point, with a search for lower electronic states, in our DFT code, 6 runs (107 to 108 atoms): 25 to 50 s each on one H200.", "PBEsol single point, with a search for lower electronic states, in our DFT code, 6 runs (107 to 108 atoms): 12 to 16 s each on one H200.", "RPBE single point, with a search for lower electronic states, in our DFT code, 6 runs (107 to 108 atoms): 12 to 16 s each on one H200.", "r²SCAN vibrations in our DFT code, 4 runs (107 to 108 atoms): 9 to 372 s each on one H200.", "search for forms and paths on a learned potential (107 atoms): 175 s on 16 vCPUs (AMD EPYC).", "r²SCAN single points on proposed structures in our DFT code, 2 runs (107 atoms): 13 to 14 s each on one H200.", "r²SCAN climbing-image elastic band in our DFT code, 2 runs (107 atoms): 21 to 34 s each on one H200."]}